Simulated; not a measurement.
{"material": "Im-3m W(110) on Cmce BaB₂Se₆(001)", "family": "metals on semiconductors and insulators", "design": {"substrate": "BaB2Se6", "film": "W", "fit": 1}, "method": "One abrupt interface between two stoichiometric slabs in vacuum, at 0 K, with the film strained to the substrate. Indices are on the axes of each space group's standard setting. Each crystal was relaxed beforehand in r²SCAN+rVV10 in VASP. The learned potential PET-MAD ranked its faces and endings, and with D3 chose the arrangement, and but for magnetic metals and some other magnets set the film's thinning and inner displacements and each slab's far face, which DFT holds as they are. r²SCAN+rVV10 in our DFT code (PAW, 480 eV, dipole correction) relaxed up to 6 Å on each side of the interface, and the same atoms of each slab alone, for up to three pairs of endings. The values are those of the pair with the highest work of separation less the cost of its two cuts, which is the potential's less what the bare slabs gain in DFT. Band edges are those of the unstrained bulk crystals in HSE06, plus any spin–orbit shift from r²SCAN in VASP, lined up by the atoms' potentials in each slab's middle, and followed to the interface along any field there.", "check_against_measurements": {"summary": "The barriers were compared with published measurements on 249 pairs, whatever face was measured and with a pair's two barriers related by its measured gap, and were 0.45 eV off for electrons and 0.53 for holes (root mean square), with the largest misses on wide gaps. Their differences between two substrates under one metal beat predicting none, though for electrons only narrowly without the gaps of over 5 eV, but those between two metals on one substrate didn't: they were 0.44 eV off against 0.38, though 70% of those measured at 0.2 eV or more had the right sign. The works were compared with those of 62 pairs, mostly from liquid drops on ceramics or glass and then raised by 28% (the median by which the solid metals' calculated surface energies exceed their liquids' measured surface tensions), and were 0.76 J/m² too high on average, most of all on nitrides, SiC and diamond, and their differences were worse than predicting none (1.04 against 0.54 J/m²). The dipole is unchecked. Where two metals' barriers were calculated to differ by 0.65 eV or more, the measured difference was typically a third of that, so a ranking of metals is the calculation's, and may not hold in real contacts. The 25 electron barriers that were calculated at 0.6 eV or less, with 1.5 eV or more for holes, were 0.5 eV too low on average. About a fifth of the library was added after this comparison: most of its magnets, ordered alloys and semimetals, every crystal of over 24 atoms, and those with Pr, Nd or a noble gas. Eleven electron barriers with those metals, seven of them Cr's, were then 0.77 eV off, or 0.43 without Cr on BN, which was 2.2 eV too low. Three more were stopped unfinished.", "properties": {"electron barrier": {"bar": "missed, with an error in a change of substrate of 0.63 eV, against a bar of 0.40 and 1.31 for predicting no change", "least_change_taken_as_resolved": "0.65 eV"}, "hole barrier": {"bar": "missed, with an error in a change of substrate of 0.80 eV, against a bar of 0.40 and 1.71 for predicting no change", "least_change_taken_as_resolved": "0.8 eV"}}, "failed": {"a barrier's change between two metals on one substrate": "an error of 0.44 eV, against a bar of 0.40 and 0.38 for predicting no change", "work of separation": "an error in a change of 1.04 J/m², against a bar of 0.45 and 0.54 for predicting no change"}}, "warnings": ["Nothing tests how far the two crystals would react in time, or whether this interface could be grown. Other faces, endings or oxygen contents can give very different values."], "caution": "Some of these results are doubtful; see the notes after them.", "substrate": {"formula": "BaB2Se6", "space_group": "Cmce", "lattice_lengths_A": [11.283, 7.697, 10.299], "face": "(001)", "cells_in_the_ending": 1, "outer_planes_before_relaxing": "Se, Se₂ at 0.5 Å, BaB₂ at 1.4 Å, Se₂ at 2.4 Å", "on_the_relaxed_bare_face": "each element's outermost atom lies at a depth of 0.0 Å for Se, 1.4 Å for B and 1.7 Å for Ba", "hse06_gap_eV": 2.59, "r2scan_rvv10_gap_without_spin_orbit_coupling_eV": 1.95, "spin_orbit_coupling_included": true, "bare_ionisation_energy_eV": 6.03, "bare_electron_affinity_eV": 3.44}, "film": {"formula": "W", "space_group": "Im-3m", "lattice_lengths_A": [3.159, 3.159, 3.159], "face": "(110)", "cells_in_the_ending": 1, "outer_planes_before_relaxing": "W, W at 2.2 Å", "note": "The lattice lengths are the unstrained crystal's, and the bare levels the strained film's.", "bare_work_function_eV": 4.93}, "fit": "12 cells of W(110) on 2 of BaB₂Se₆(001), with [1-12] along [010], in 86.8 Å² and 144 atoms; the film is strained by +3.1% and −0.5% in the plane and −0.9% along its normal", "values": {"electron_barrier_eV": 1.61, "hole_barrier_eV": 0.98, "work_of_separation_J_per_m2": 2.3, "shortest_distance_across_A": 2.48, "interface_dipole_eV": -0.12}, "standard_errors": {}, "definitions": {"electron_barrier_eV": "The substrate's conduction edge less the Fermi level.", "hole_barrier_eV": "The Fermi level less the substrate's valence edge.", "work_of_separation_J_per_m2": "The energy to part the interface into two relaxed slabs, with the film still strained.", "shortest_distance_across_A": "The shortest distance between an atom of the substrate and one of the film.", "interface_dipole_eV": "How far joining raises the film's levels against the substrate's, from where a common vacuum level puts them."}, "search": ["the learned potential PET-MAD, with D3's dispersion, relaxed 32 placings, and has a work of separation of 2.40 J/m² for this one", "BaB₂Se₆ ends, before relaxing and in one cell of its face, in Se, Se₂ at 0.5 Å, BaB₂ at 1.4 Å, Se₂ at 2.4 Å"], "other_endings": [], "bonding": "shortest distance across 2.48 Å (W–Se, the film's atom first); contacts within 1.17 times their covalent radii and 0.7 Å of both atoms' shortest: W–Se 23.0 per nm² at 2.48–3.19 Å", "structure": {"cell_A": [[-4.338, 6.359, 0.0], [-9.321, -6.359, 0.0], [0.0, 0.0, 44.8]], "symbols": "Se Se Se Ba B B Se Se Se Se Se Se Ba B B Se Se Se Se Se Se Ba B B Se Se Se Se Se Se Ba B B Se Se Se Se Se Se Ba B B Se Se Se Se Se Se Ba B B Se Se Se Se Se Se Ba B B Se Se Se Se Se Se Ba B B Se Se Se W W W W W W W W W W W W W W W W W W W W W W W W W W W W W W W W W W W W W W W W W W W W W W W W W W W W W W W W W W W W W W W W W W W W W W W W", "substrate_atoms": 72, "positions_from_the_learned_potential_A": [[-2.69, 3.94, 6.63], [-3.11, 0.76, 7.0], [-8.9, -3.19, 6.99], [-6.85, 0.02, 8.37], [-10.48, -2.41, 8.0], [-3.26, 2.52, 8.0], [-10.21, -0.62, 8.92], [-5.03, 2.91, 8.92], [-1.85, 2.71, 9.53], [-13.22, -0.64, 11.76], [-5.68, 2.51, 12.22], [-9.58, -0.15, 12.22], [-2.17, 3.18, 13.2], [-7.89, -0.72, 13.2], [-5.77, 0.72, 13.2], [-7.98, -2.51, 14.17], [-4.08, 0.15, 14.17], [-0.44, 0.64, 14.64], [-2.61, 3.82, 16.91], [-3.32, 0.67, 17.37], [-8.74, -3.02, 17.37], [-6.83, 0.0, 18.35], [-10.43, -2.46, 18.35], [-3.23, 2.46, 18.35], [-10.34, -0.67, 19.32], [-4.92, 3.02, 19.32], [-1.73, 2.54, 19.78], [-12.52, -1.03, 22.63], [-5.34, 1.82, 22.43], [-9.27, -2.26, 22.86], [-2.45, 2.37, 23.86], [-7.48, -2.72, 22.65], [-6.11, 0.3, 23.23], [-6.43, -2.88, 25.45], [-3.79, -0.49, 25.29], [-9.01, -5.17, 25.16], [-5.19, -2.42, 6.63], [-9.94, 0.76, 7.0], [-6.4, 3.17, 6.99], [-0.02, 0.02, 8.37], [-3.65, -2.41, 8.0], [-5.75, -3.84, 8.0], [-3.38, -0.62, 8.92], [-7.52, -3.45, 8.92], [-8.68, 2.71, 9.53], [-6.39, -0.64, 11.76], [-8.17, -3.85, 12.22], [-2.75, -0.15, 12.22], [-4.66, -3.18, 13.2], [-1.06, -0.72, 13.2], [-8.26, -5.64, 13.2], [-5.49, 3.85, 14.17], [-10.91, 0.15, 14.17], [-7.27, 0.64, 14.64], [-5.1, -2.54, 16.91], [-10.15, 0.67, 17.37], [-6.25, 3.33, 17.37], [0.0, 0.0, 18.35], [-3.6, -2.46, 18.35], [-10.06, 2.46, 18.35], [-3.51, -0.67, 19.32], [-7.41, -3.33, 19.32], [-8.56, 2.54, 19.78], [-6.15, -1.3, 22.1], [-6.63, -4.52, 22.5], [-2.15, -0.58, 22.34], [-8.08, 3.17, 23.47], [-5.02, 5.22, 23.35], [-11.85, 0.53, 23.78], [-5.2, 4.23, 25.2], [-10.4, -0.16, 25.2], [-6.89, 0.52, 25.15], [-10.08, 0.79, 38.17], [-8.59, 0.26, 36.04], [-10.09, 0.79, 33.83], [-8.59, 0.27, 31.61], [-10.1, 0.79, 29.39], [-8.61, 0.27, 27.15], [-12.41, -0.8, 38.17], [-10.92, -1.33, 36.04], [-12.42, -0.8, 33.83], [-10.92, -1.32, 31.63], [-12.43, -0.79, 29.39], [-10.96, -1.42, 27.28], [-8.75, -4.51, 38.17], [-11.59, 1.32, 36.04], [-8.75, -4.51, 33.83], [-11.59, 1.32, 31.61], [-8.75, -4.52, 29.4], [-11.56, 1.39, 27.08], [-9.41, -1.86, 38.17], [-7.92, -2.39, 36.04], [-9.42, -1.86, 33.83], [-7.92, -2.39, 31.63], [-9.45, -1.84, 29.46], [-8.01, -2.35, 27.35], [-5.42, 3.97, 38.17], [-3.93, 3.44, 36.04], [-5.43, 3.97, 33.83], [-3.93, 3.44, 31.62], [-5.42, 3.97, 29.42], [-3.89, 3.41, 27.25], [-1.75, 0.26, 38.17], [-4.6, 6.09, 36.04], [-1.76, 0.26, 33.83], [-4.6, 6.09, 31.62], [-1.75, 0.24, 29.39], [-4.58, 6.04, 27.18], [-2.42, 2.91, 38.17], [-10.25, -3.98, 36.04], [-2.43, 2.91, 33.83], [-10.25, -3.99, 31.62], [-2.41, 2.9, 29.45], [-10.23, -3.98, 27.26], [-7.75, 2.38, 38.17], [-6.26, 1.85, 36.04], [-7.76, 2.38, 33.83], [-6.26, 1.85, 31.62], [-7.72, 2.37, 29.42], [-6.23, 1.89, 27.25], [-4.09, -1.33, 38.17], [-6.93, 4.5, 36.04], [-4.09, -1.33, 33.83], [-6.93, 4.5, 31.61], [-4.09, -1.32, 29.4], [-6.97, 4.46, 27.14], [-4.75, 1.32, 38.17], [-3.26, 0.79, 36.04], [-4.76, 1.32, 33.83], [-3.26, 0.79, 31.62], [-4.76, 1.31, 29.39], [-3.22, 0.87, 27.29], [-6.42, -2.92, 38.17], [-9.26, 2.91, 36.04], [-6.42, -2.92, 33.83], [-9.26, 2.91, 31.62], [-6.42, -2.91, 29.39], [-9.18, 2.89, 27.33], [-7.08, -0.27, 38.17], [-5.59, -0.8, 36.04], [-7.09, -0.27, 33.83], [-5.59, -0.8, 31.61], [-7.09, -0.26, 29.39], [-5.65, -0.86, 27.08]], "relaxed_positions_A": [[-2.69, 3.94, 6.63], [-3.11, 0.76, 7.0], [-8.9, -3.19, 6.99], [-6.85, 0.02, 8.37], [-10.48, -2.41, 8.0], [-3.26, 2.52, 8.0], [-10.21, -0.62, 8.92], [-5.03, 2.91, 8.92], [-1.85, 2.71, 9.53], [-13.22, -0.64, 11.76], [-5.68, 2.51, 12.22], [-9.58, -0.15, 12.22], [-2.17, 3.18, 13.2], [-7.89, -0.72, 13.2], [-5.77, 0.72, 13.2], [-7.98, -2.51, 14.17], [-4.08, 0.15, 14.17], [-0.44, 0.64, 14.64], [-2.61, 3.82, 16.91], [-3.32, 0.67, 17.37], [-8.74, -3.02, 17.37], [-6.83, 0.0, 18.35], [-10.43, -2.46, 18.35], [-3.23, 2.46, 18.35], [-10.34, -0.67, 19.32], [-4.92, 3.02, 19.32], [-1.73, 2.54, 19.78], [-12.54, -0.99, 22.64], [-5.32, 1.82, 22.42], [-9.26, -2.18, 22.8], [-2.41, 2.35, 23.71], [-7.48, -2.7, 22.67], [-6.05, 0.28, 23.24], [-6.45, -2.88, 25.44], [-3.78, -0.49, 25.3], [-9.06, -5.18, 25.16], [-5.19, -2.42, 6.63], [-9.94, 0.76, 7.0], [-6.4, 3.17, 6.99], [-0.02, 0.02, 8.37], [-3.65, -2.41, 8.0], [-5.75, -3.84, 8.0], [-3.38, -0.62, 8.92], [-7.52, -3.45, 8.92], [-8.68, 2.71, 9.53], [-6.39, -0.64, 11.76], [-8.17, -3.85, 12.22], [-2.75, -0.15, 12.22], [-4.66, -3.18, 13.2], [-1.06, -0.72, 13.2], [-8.26, -5.64, 13.2], [-5.49, 3.85, 14.17], [-10.91, 0.15, 14.17], [-7.27, 0.64, 14.64], [-5.1, -2.54, 16.91], [-10.15, 0.67, 17.37], [-6.25, 3.33, 17.37], [0.0, 0.0, 18.35], [-3.6, -2.46, 18.35], [-10.06, 2.46, 18.35], [-3.51, -0.67, 19.32], [-7.41, -3.33, 19.32], [-8.56, 2.54, 19.78], [-6.11, -1.31, 22.09], [-6.65, -4.53, 22.54], [-2.16, -0.69, 22.33], [-8.1, 3.11, 23.49], [-5.03, 5.21, 23.39], [-11.86, 0.53, 23.83], [-5.19, 4.18, 25.25], [-10.38, -0.17, 25.2], [-6.89, 0.5, 25.14], [-10.07, 0.8, 38.18], [-8.57, 0.27, 36.05], [-10.07, 0.8, 33.84], [-8.57, 0.28, 31.63], [-10.09, 0.8, 29.4], [-8.6, 0.28, 27.21], [-12.4, -0.79, 38.18], [-10.9, -1.32, 36.05], [-12.4, -0.79, 33.84], [-10.91, -1.32, 31.65], [-12.4, -0.76, 29.38], [-10.92, -1.41, 27.29], [-8.73, -4.5, 38.18], [-11.57, 1.33, 36.05], [-8.74, -4.5, 33.84], [-11.57, 1.33, 31.62], [-8.75, -4.5, 29.41], [-11.57, 1.38, 27.09], [-9.4, -1.85, 38.18], [-7.9, -2.38, 36.05], [-9.41, -1.85, 33.84], [-7.9, -2.38, 31.64], [-9.43, -1.82, 29.46], [-7.98, -2.36, 27.37], [-5.41, 3.97, 38.18], [-3.91, 3.45, 36.05], [-5.41, 3.98, 33.84], [-3.92, 3.45, 31.62], [-5.4, 3.97, 29.43], [-3.88, 3.42, 27.29], [-1.74, 0.27, 38.18], [-4.58, 6.1, 36.05], [-1.75, 0.27, 33.84], [-4.58, 6.1, 31.64], [-1.74, 0.25, 29.39], [-4.58, 6.05, 27.23], [-2.41, 2.91, 38.18], [-10.23, -3.97, 36.05], [-2.41, 2.92, 33.84], [-10.24, -3.98, 31.63], [-2.4, 2.91, 29.46], [-10.2, -3.97, 27.28], [-7.74, 2.38, 38.18], [-6.24, 1.86, 36.05], [-7.74, 2.39, 33.84], [-6.25, 1.86, 31.64], [-7.72, 2.38, 29.42], [-6.26, 1.91, 27.22], [-4.07, -1.32, 38.18], [-6.91, 4.51, 36.05], [-4.08, -1.32, 33.84], [-6.92, 4.51, 31.62], [-4.08, -1.32, 29.42], [-6.96, 4.5, 27.17], [-4.74, 1.33, 38.18], [-3.24, 0.8, 36.05], [-4.74, 1.33, 33.84], [-3.25, 0.8, 31.64], [-4.76, 1.3, 29.38], [-3.22, 0.87, 27.3], [-6.4, -2.91, 38.18], [-9.24, 2.92, 36.05], [-6.41, -2.91, 33.84], [-9.25, 2.92, 31.64], [-6.42, -2.9, 29.41], [-9.2, 2.92, 27.34], [-7.07, -0.26, 38.18], [-5.57, -0.79, 36.05], [-7.08, -0.26, 33.84], [-5.58, -0.79, 31.61], [-7.08, -0.25, 29.39], [-5.63, -0.82, 27.08]], "largest_force_eV_per_A": 0.051}, "notes_on_the_results": {"known_limit": "Against measurements of liquid metals on crystals with a gap, this method's works of separation did worse than predicting no change. They are those of ideal, clean faces, and can be many times the measured ones, above all on diamond, SiC and nitrides. ", "warnings": ["The joined cell has rearranged, moving an atom of B in BaB₂Se₆ by 2.2 Å, and another search could end elsewhere.", "The crystals have begun to react or mix, and the values include that. These atoms have lost at least half of their shortest bonds to their own crystal, and are bonded to the other: 4 Se of BaB₂Se₆ (from B to W)."]}, "run_times": ["structure search with the learned potential PET-MAD and D3 (144 atoms): 276 s on 16 vCPUs (AMD EPYC).", "r²SCAN+rVV10 potentials and edges of a bulk crystal in our DFT code (18 atoms): 7 s on 16 vCPUs (AMD EPYC).", "HSE06 band edges of a bulk crystal in our DFT code (18 atoms): 23 s on 16 vCPUs (Intel Xeon).", "r²SCAN+rVV10 relaxation of a slab in our DFT code, 3 runs (72 to 144 atoms): 156 to 894 s each on 16 vCPUs (Intel Xeon).", "r²SCAN+rVV10 single point of a slab in our DFT code (144 atoms): 225 s on 60 vCPUs (AMD EPYC).", "r²SCAN+rVV10 single point of a slab in our DFT code, 2 runs (72 atoms): 154 to 223 s each on 16 vCPUs (AMD EPYC, Intel Xeon)."]}